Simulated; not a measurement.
{"series": "Ordered monolayers: R–NH₂ → RNH₂*; bare Ru(10-10); 3.49 molecules per nm²", "what_changes": "the tail", "about": "These values are gathered from the members' own records, and the series may have further members that aren't given here. A pair of members is compared in the methods that have both. The methods disagree on it if two put it in opposite orders, each by more than any stated margin, and it's otherwise too close to tell if one is within that margin. Signs are counted likewise. A percentage is null where the mean size is within the margin. Agreement between methods doesn't show that they're right.", "quantities": [{"quantity": "the energy of the equation, per molecule, in eV", "methods_and_checks": ["Plane-wave PAW DFT in VASP 6.6.1, at 0 K with no vibrations. rev-vdW-DF2 relaxed the structures, and r²SCAN+rVV10, optB88-vdW and BEEF-vdW are single points on those. These calculations missed our marks against measured monolayers, as their changes of work function are off by 69 to 87%, mostly too negative, and their energies are unchecked. A second, harder search of 55 random layers found a packing over 0.1 eV lower for 3 of them, by up to 0.3 eV (16%). It moved their changes of work function, which depend strongly on the packing, by about 0.14 eV (12%) on average, and by up to 1.6 eV."], "members": [{"member": "R = butyl", "rev-vdW-DF2": -1.59, "r²SCAN+rVV10": -1.74, "optB88-vdW": -1.69, "BEEF-vdW": -1.13}, {"member": "R = phenyl", "note": "A ring has leant over, and binds the metal through its own carbons, so its values are unlike an upright layer's, which in BEEF-vdW is often the lower.", "rev-vdW-DF2": -1.7, "r²SCAN+rVV10": -1.9, "optB88-vdW": -1.71, "BEEF-vdW": -0.89}, {"member": "R = 1H,1H,2H,2H-perfluorodecyl", "note": "optB88-vdW gave no energy, since one of its runs didn't converge or stopped.", "rev-vdW-DF2": -1.96, "r²SCAN+rVV10": -2.27, "BEEF-vdW": -1.75}, {"member": "R = dodecyl", "note": "optB88-vdW gave no energy, since one of its runs didn't converge or stopped.", "rev-vdW-DF2": -2.25, "r²SCAN+rVV10": -2.4, "BEEF-vdW": -1.62}, {"member": "R = octadecyl", "note": "optB88-vdW gave no energy, since one of its runs didn't converge or stopped.", "rev-vdW-DF2": -2.78, "r²SCAN+rVV10": -2.99, "BEEF-vdW": -1.88}], "agreement": {"margin": 0.1, "all methods": {"on_each_member's_sign": {"agree": 5, "disagree": 0}, "on_each_pair's_order": {"agree": 8, "disagree": 2}}, "r²SCAN+rVV10 against rev-vdW-DF2": {"on_each_member's_sign": {"agree": 5, "disagree": 0}, "on_each_pair's_order": {"agree": 10, "disagree": 0}, "mean_difference": -0.204, "mean_absolute_difference_as_percent_of_the_mean_size": 9.9, "mean_absolute_difference_in_changes_between_members_as_percent_of_their_mean_size": 13.0}, "BEEF-vdW against rev-vdW-DF2": {"on_each_member's_sign": {"agree": 5, "disagree": 0}, "on_each_pair's_order": {"agree": 8, "disagree": 2}, "mean_difference": 0.602, "mean_absolute_difference_as_percent_of_the_mean_size": 29.3, "mean_absolute_difference_in_changes_between_members_as_percent_of_their_mean_size": 59.0}, "optB88-vdW against rev-vdW-DF2": {"on_each_member's_sign": {"agree": 2, "disagree": 0}, "on_each_pair's_order": {"agree": 0, "disagree": 0, "too_close_to_tell": 1}, "mean_difference": -0.055, "mean_absolute_difference_as_percent_of_the_mean_size": 3.3, "mean_absolute_difference_in_changes_between_members_as_percent_of_their_mean_size": 81.8}}}, {"quantity": "the change of work function, in eV", "methods_and_checks": ["Plane-wave PAW DFT in VASP 6.6.1, at 0 K with no vibrations. rev-vdW-DF2 relaxed the structures, and r²SCAN+rVV10, optB88-vdW and BEEF-vdW are single points on those. These calculations missed our marks against measured monolayers, as their changes of work function are off by 69 to 87%, mostly too negative, and their energies are unchecked. A second, harder search of 55 random layers found a packing over 0.1 eV lower for 3 of them, by up to 0.3 eV (16%). It moved their changes of work function, which depend strongly on the packing, by about 0.14 eV (12%) on average, and by up to 1.6 eV."], "members": [{"member": "R = butyl", "rev-vdW-DF2": -2.62, "r²SCAN+rVV10": -2.66, "optB88-vdW": -2.62, "BEEF-vdW": -2.51}, {"member": "R = phenyl", "note": "A ring has leant over, and binds the metal through its own carbons, so its values are unlike an upright layer's, which in BEEF-vdW is often the lower.", "rev-vdW-DF2": -2.01, "r²SCAN+rVV10": -2.02, "optB88-vdW": -1.99, "BEEF-vdW": -1.89}, {"member": "R = 1H,1H,2H,2H-perfluorodecyl", "note": "optB88-vdW gave no energy, since one of its runs didn't converge or stopped.", "rev-vdW-DF2": -1.6, "r²SCAN+rVV10": -1.62, "BEEF-vdW": -1.49}, {"member": "R = dodecyl", "note": "optB88-vdW gave no energy, since one of its runs didn't converge or stopped.", "rev-vdW-DF2": -2.34, "r²SCAN+rVV10": -2.34, "BEEF-vdW": -2.27}, {"member": "R = octadecyl", "note": "optB88-vdW gave no energy, since one of its runs didn't converge or stopped.", "rev-vdW-DF2": -2.61, "r²SCAN+rVV10": -2.63, "BEEF-vdW": -2.54}], "agreement": {"margin": 0.3, "all methods": {"on_each_member's_sign": {"agree": 5, "disagree": 0}, "on_each_pair's_order": {"agree": 7, "disagree": 0, "too_close_to_tell": 3}}, "r²SCAN+rVV10 against rev-vdW-DF2": {"on_each_member's_sign": {"agree": 5, "disagree": 0}, "on_each_pair's_order": {"agree": 7, "disagree": 0, "too_close_to_tell": 3}, "mean_difference": -0.018, "mean_absolute_difference_as_percent_of_the_mean_size": 0.8, "mean_absolute_difference_in_changes_between_members_as_percent_of_their_mean_size": 3.4}, "BEEF-vdW against rev-vdW-DF2": {"on_each_member's_sign": {"agree": 5, "disagree": 0}, "on_each_pair's_order": {"agree": 7, "disagree": 0, "too_close_to_tell": 3}, "mean_difference": 0.096, "mean_absolute_difference_as_percent_of_the_mean_size": 4.3, "mean_absolute_difference_in_changes_between_members_as_percent_of_their_mean_size": 5.3}, "optB88-vdW against rev-vdW-DF2": {"on_each_member's_sign": {"agree": 2, "disagree": 0}, "on_each_pair's_order": {"agree": 1, "disagree": 0}, "mean_difference": 0.01, "mean_absolute_difference_as_percent_of_the_mean_size": 0.4, "mean_absolute_difference_in_changes_between_members_as_percent_of_their_mean_size": 3.3}}}]}